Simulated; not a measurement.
{"property": "local vibrational modes of a defect", "host": "In₀.₅Ga₀.₅As, with In and Ga in alternate (001) planes (the real alloy is mostly random)", "formula": "InGaAs2", "defect": "a vacancy of Ga paired with an interstitial H", "symbol": "v_Ga–H_i", "charge": "-2", "space_group_of_the_host": "P-4m2", "series": ["Local modes of an interstitial H paired with another defect, in In₀.₅Ga₀.₅As, with In and Ga in alternate (001) planes (the real alloy is mostly random)", "Local modes of v_Ga–H_i in In₀.₅Ga₀.₅As, with In and Ga in alternate (001) planes (the real alloy is mostly random), by charge", "Local modes of v_Ga–H_i(-2) across hosts"], "method": "Every value is calculated by DFT, and not measured, in the plane-wave PAW program VASP 6.6.1, and is in the meta-GGA r²SCAN unless it's under another method's name. The cell has 64 sites, on the lattice of r²SCAN in our DFT code, with a shifted 2×2×2 k-mesh, a cutoff of 500 eV and the PAW files As_GW, Ga_d_GW, H_GW and In_d. Its charge has a uniform background, and its forces no correction for that. Each run began with a rough one in PBEsol, from neutral atoms, whose mismatch in charge can set off a BRMIX warning there. The form and spin that it starts from were the lowest at this charge in HSE06, in a search of many sites, shapes and spins in our DFT code, on an earlier build, in which this charge is stable for some Fermi levels. That leaves out states whose carrier spreads into the host's bands. Such a search misses a lower form in about 4% of cases. r²SCAN relaxed that start, and moved the light atom (H#1) by ±0.02 Å along three axes. The other force constants began as the perfect supercell's in r²SCAN, with guessed springs for new bonds. Those that a local mode needs were then calculated, by further moves along it, until at least 95% of it lay along calculated moves. That analysis is by our own code. To compare methods, r²SCAN, the screened hybrid HSE06 and the GGAs PBEsol and RPBE were each set to relax the defect in a cell of 64 sites with one k-point, and to move it there along the highest of those modes, up to three (only the highest of a degenerate set), allowing for a small change in their shape. All keep that one lattice. Each method's own would change its values. A stretch's anharmonic levels solve Schrödinger's equation on r²SCAN's curve along that mode alone. That leaves out its coupling to bends, rotation and the neighbours' own motion, which matters most for H between two atoms or in a strong hydrogen bond. There is no dispersion term, spin–orbit coupling, temperature or zero-point expansion of the lattice.", "lab_check": "For modes of H, r²SCAN passed a check against 43 measured lines, mostly stretches, in Si, Ge, III–V and II–VI compounds and oxides. Taking the anharmonic fundamental where one is given, it was 3.3% off on average and 12% at worst, and its changes between defects in one host were 15% off, with the right sign in all 61 that were over 3%. Ten of those stretches have only a harmonic value, which was 5% too high on average. With the same anharmonic shifts, HSE06 was about 4% off (mostly too high), PBEsol 6% (mostly too low) and RPBE 3%. Over both H and heavier atoms, 45 isotope shifts were 4.6% off. Most of the measured lines were read in abstracts, reviews and tables, and no mode in a gap of the host's bands was among them.", "known_error": "No larger cell was tried in this host. In silicon, a cell of this size with this k-mesh mostly gave wavenumbers up to 3% lower than one of 216 sites, and another structure for H beside Pt or Ag. Harder PAW files at 950 eV changed 115 defects' modes by 0.5% on average and 7% at most. Moving every atom changed three defects' by at most 0.2%. A mode near a band's edge can count as local in one cell and not in another, and one can be missed if it's weakly localised, above all in a gap, or if it lies mostly on a displaced neighbour. Under 1,000 cm⁻¹ HSE06's values, which come from its forces, are now and then rough. ", "definitions": "A local mode here lies outside the perfect crystal's phonon bands (over 1% above their top, or in a gap and 2.5% clear of them), and has at least 30% of its kinetic energy on the light atoms and their neighbours. The defect's other atoms may have modes of their own, which are given apart, and only where they were calculated and lie over 2% above the bands. The point group is that of the atoms within about 3 Å of the defect, to 0.05 Å. Modes that it makes degenerate are given as one, at their mean, since the cell's shape and its k-points can split them, and can lower the point group too. Wavenumbers are harmonic unless they're called anharmonic, and are for each element's commonest isotope. Whether a mode shows in infrared absorption or Raman scattering isn't calculated. A light atom's force constants and own wavenumbers are with every other atom held, along its three principal axes, and aren't lines of a spectrum. Its quartiles are those of the wavenumbers among which its kinetic energy along that axis is shared once all atoms move. Inside the host's bands these are rough, since they rest mostly on the perfect crystal's force constants, and are no sharp lines. A small v is a vacancy.", "notes": ["The perfect host's force constants were partly calculated with the PAW file In_d_GW in place of In_d."], "structure_in_r²SCAN": {"shape": "One H lies between the sites, with 1 As at 1.51 Å. A 4-fold site of Ga is empty, 1.29 Å from the H.", "point_group": "Cs", "atoms_Å": {"H#1": "0.000 0.000 0.000", "As#2": "0.000 -1.200 0.920"}, "largest_force_left_eV/Å": 0.01}, "electrons_in_r²SCAN": {"net_spin_μB": 0, "least_gap_within_one_spin_at_the_k_point_eV": 1.26, "energies_of_other_net_spins_above_it_unrelaxed_with_64_sites_and_one_k_point_eV": {"2 μB": 1.27}}, "top_of_the_host's_phonon_bands_in_r²SCAN": "267 cm⁻¹, from the force constants of a perfect cell of 216 sites. Those lack the long-range field of the longest longitudinal optical waves, which may lie higher, or in a gap. Without that field a gap among the optical bands can also close, and a mode in it then isn't listed.", "local_modes": [{"r²SCAN_wavenumber_cm⁻¹": 2174, "degeneracy": 1, "lies": "713% above the host's phonon bands", "motion": "It mainly stretches As#2–H#1.", "shares_of_its_kinetic_energy": {"H#1": 0.99}, "moves_for_a_longest_of_1": {"H#1": "0.00 0.80 -0.60"}, "changes_of_bonds_with_those_moves": {"H#1–As#2": 1.01}, "direction_of_H#1's_move": "53° from the c axis", "isotopes_in_r²SCAN": [{"change": "D in place of H at H#1", "wavenumber_cm⁻¹": 1548, "shift_cm⁻¹": -626.4, "ratio_of_H's_to_D's": 1.405}], "anharmonic_in_r²SCAN": {"fundamental_cm⁻¹": 2067, "change_from_the_harmonic_%": -5.0, "first_overtone_cm⁻¹": 4021, "fundamental_with_D_cm⁻¹": 1494, "ratio_of_H's_to_D's": 1.383, "change_in_As#2–H#1_in_Å_and_energy_in_eV": ["-0.318 1.544", "-0.159 0.289", "0.000 0.000", "0.159 0.167", "0.318 0.511", "0.477 0.886", "0.636 1.212"]}, "by_method_with_64_sites_and_one_k_point_cm⁻¹": {"r²SCAN": 2205, "HSE06": 2203, "PBEsol": 2058, "RPBE": 2120}, "methods'_range_as_%_of_their_mean": 6.9}, {"r²SCAN_wavenumber_cm⁻¹": 568, "degeneracy": 1, "lies": "112% above the host's phonon bands", "motion": "H#1 moves across its bond to As#2: a bend, or wag.", "shares_of_its_kinetic_energy": {"H#1": 0.97}, "moves_for_a_longest_of_1": {"H#1": "0.00 -0.60 -0.80"}, "direction_of_H#1's_move": "37° from the c axis", "isotopes_in_r²SCAN": [{"change": "D in place of H at H#1", "wavenumber_cm⁻¹": 408, "shift_cm⁻¹": -159.9, "ratio_of_H's_to_D's": 1.392}], "by_method_with_64_sites_and_one_k_point_cm⁻¹": {"r²SCAN": 556, "HSE06": 562, "PBEsol": 523, "RPBE": 529}, "methods'_range_as_%_of_their_mean": 7.2}, {"r²SCAN_wavenumber_cm⁻¹": 500, "degeneracy": 1, "lies": "87% above the host's phonon bands", "motion": "H#1 moves across its bond to As#2: a bend, or wag.", "shares_of_its_kinetic_energy": {"H#1": 0.97, "As#2": 0.02}, "moves_for_a_longest_of_1": {"H#1": "-1.00 0.00 0.00"}, "direction_of_H#1's_move": "90° from the c axis", "isotopes_in_r²SCAN": [{"change": "D in place of H at H#1", "wavenumber_cm⁻¹": 360, "shift_cm⁻¹": -140.1, "ratio_of_H's_to_D's": 1.389}], "by_method_with_64_sites_and_one_k_point_cm⁻¹": {"r²SCAN": 508, "HSE06": 520, "PBEsol": 477, "RPBE": 481}, "methods'_range_as_%_of_their_mean": 8.6}], "light_atoms_in_r²SCAN": [{"atom": "H#1", "neighbours_Å": {"As#2": 1.512}, "principal_axes": [{"axis": "0.00 -0.80 0.60", "force_constant_eV/Å²": 17.3, "own_wavenumber_cm⁻¹": 2160, "quartiles_cm⁻¹": [2170, 2170, 2170]}, {"axis": "0.00 0.60 0.80", "force_constant_eV/Å²": 1.17, "own_wavenumber_cm⁻¹": 561, "quartiles_cm⁻¹": [570, 570, 570]}, {"axis": "1.00 0.00 0.00", "force_constant_eV/Å²": 0.9, "own_wavenumber_cm⁻¹": 494, "quartiles_cm⁻¹": [500, 500, 500]}], "harmonic_zero_point_energy_saved_by_D_meV": 58}], "bonds_by_method_with_64_sites_and_one_k_point_Å": {"H#1–As#2": {"r²SCAN": 1.508, "HSE06": 1.511, "PBEsol": 1.534, "RPBE": 1.525}}, "host_crystal": {"primitive_cell_Å": ["4.1530 0.0000 0.0000", "0.0000 4.1530 0.0000", "0.0000 0.0000 5.9224"], "supercell_matrices": {"64 sites": [[2, -2, 0], [2, 2, 0], [0, 0, 2]]}}, "run_times": ["r²SCAN relaxation, force constants and local modes, in VASP, in the small cell, on a 2×2×2 k-mesh (64 atoms): 4,623 s on 32 vCPUs (AMD EPYC).", "r²SCAN relaxation and displacements, in VASP, in the small cell (64 atoms): 1,158 s on 16 vCPUs (AMD EPYC).", "HSE06 relaxation and displacements, in VASP, in the small cell (64 atoms): 2,624 s on 32 vCPUs (Intel Xeon).", "PBEsol relaxation and displacements, in VASP, in the small cell (64 atoms): 467 s on 16 vCPUs (AMD EPYC).", "RPBE relaxation and displacements, in VASP, in the small cell (64 atoms): 528 s on 16 vCPUs (Intel Xeon).", "r²SCAN single point at another spin, in VASP, in the small cell (64 atoms): 145 s on 32 vCPUs (AMD EPYC)."]}